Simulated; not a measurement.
{"formula": "Ra2CrN3", "space_group": "P-1", "property": "magnetic ground state among collinear orders", "method": {"name": "r²SCAN", "program": "dft", "known_error": "On insulators without a U in our tests, it told rightly whether a magnet has a net moment or is an antiferromagnet in 124 of 135, missed measured ordered moments by 0.4 μB on average, and gave an order to 9 of 22 that really have none."}, "notes": ["The values leave out spin–orbit coupling.", "Rough estimates, from structures that learned potentials relaxed, put some other structures of this formula higher, and DFT didn't calculate them.", "Nearly all the compounds of Ra from which the hull is built are copies of like elements' compounds, so a missing competing phase is likelier than usual."], "structure": {"cell": {"a": 6.113, "b": 6.421, "c": 7.198, "alpha": 72.99, "beta": 67.4, "gamma": 63.96}, "sites": [["Ra", "2i", 0.0823, 0.1842, 0.1665], ["Ra", "2i", 0.3389, 0.5585, 0.3074], ["Cr", "2i", 0.3691, 0.0554, 0.6723], ["N", "2i", 0.1507, 0.3316, 0.7264], ["N", "2i", 0.3186, 0.9268, 0.4961], ["N", "2i", 0.4013, 0.8554, 0.886]], "relaxed_in": "r²SCAN", "starting_structure": "a guess, made by putting other elements into another crystal's structure, with its cell estimated from like compounds, by learned potentials and a fit to DFT's volumes"}, "values": {"magnetic_order": "none", "kind_of_order_is_decided_in_this_method": true, "net_moment_μB_per_formula_unit": 0.0}, "ground_state": {"method": "r²SCAN", "program": "dft", "energy_above_hull_meV_per_atom": 0}, "notes_on_the_results": {"notes": ["No lower state came from starting with parallel or opposed spins.", "At its size, the gap in r²SCAN is typically 20 to 40% too narrow, by our tests, and can be under half the real one."]}}